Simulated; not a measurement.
{"property": "how strain changes a point defect's energies", "host": "orthorhombic Si2N2O", "formula": "Si2N2O", "defect": "Fe on a site of Si", "symbol": "Fe_Si", "method": "Plane-wave PAW DFT, in a supercell of 160 sites with one k-point away from Γ, Gaussian smearing of 0.01 eV and no symmetry, at 0 K and without vibrations, dispersion or spin–orbit coupling. Each charge starts from its own lowest site, structure and spin, which a search of many sites, rebonded shapes and random moves had found in r²SCAN and HSE06, without strain. HSE06 relaxed the atoms to 0.005 eV/Å without strain, and to 0.01 at each strain of the series. DD-r²SCAN and r²SCAN each moved the atoms again, without strain. Each method has its own lattice and elastic constants, and its cutoff's middle is 510 eV in HSE06, 570 eV in DD-r²SCAN and 570 eV in r²SCAN. DD-r²SCAN is a dielectric-dependent global hybrid on r²SCAN, whose 31.1% of exact exchange is the inverse of r²SCAN's optical permittivity. Each relaxed cell was searched for lower electronic states, with an open shell's net spin held. A strained one starts from the unstrained structure and magnetic order, so another form may come lower under strain. Dipoles come from the stress less the perfect supercell's, averaged over the defect's own symmetry. Charged formation energies have Kumagai and Oba's correction, with r²SCAN's static permittivity and its slope in the strain. Their dipoles take the band edge's own slope, in place of the program's estimated offset.", "known_error": "Against measurements, and as a share of their mean size, HSE06 missed the volumes of 12 dopants in Si, Ge, GaAs and diamond by 20% on average, the pressure shifts of 16 levels in Si, Ge, GaAs and InP by 19%, and the traceless dipoles of 6 defects in Si and diamond by 26%, with every clear sign right. Most of those levels' shifts are largely the band's own. No other host was checked, and so no oxide or nitride.", "definitions": "Strain and stress are positive in tension. The conventional cell's a lies along x and its b in the plane of x and y, and tensors are listed as xx, yy, zz, yz, xz and xy. The elastic dipole is minus the formation energy's slope in the strain, with the atoms' chemical potentials fixed. The relaxation volume is that energy's slope in the pressure, where 1 Å³ is 6.24 meV/GPa. It's the crystal's change of volume at a fixed number of sites. An atom's listed neighbours are only its nearest, and may leave out bonds that are over about a tenth longer. A charged defect's values depend on where its electrons go, and have the Fermi level tied to the valence band's top unless they name the conduction band. Where a strain splits either edge, dipoles and slopes take its mean, while the series takes the highest valence state and the lowest conduction one. Under biaxial strain the crystal is a film on the named plane with a free face, and under uniaxial stress a bar along the named direction with free sides, both by linear elasticity. The values hold only for the printed form and its copies under the host's symmetry. Any form on an unlike site or along an unlike bond wasn't strained, though it can lie close in energy and have slopes of the other sign.", "notes": ["By the search it can also take the charge +1, at which it wasn't strained.", "All the methods share a supercell and k-point that needn't have the host's symmetry. Where an unpaired electron has nearly equal orbitals to choose from, that can pick one or turn the dipole.", "In DD-r²SCAN the dipole of the charge 0 has other axes than in HSE06, so that state has turned or taken another distortion."], "host_crystal": {"space_group": "Cmc2_1", "a_b_c_Å": {"HSE06": [8.887, 5.506, 4.857], "DD-r²SCAN": [8.832, 5.474, 4.829], "r²SCAN": [8.885, 5.501, 4.856]}, "volume_per_atom_Å3": {"HSE06": 11.88, "DD-r²SCAN": 11.67, "r²SCAN": 11.87}, "bulk_modulus_GPa": {"HSE06": 143, "DD-r²SCAN": 147, "r²SCAN": 134}, "elastic_constants_in_HSE06_GPa": {"C11": 337, "C12": 91, "C13": 59, "C22": 260, "C23": 39, "C33": 337, "C44": 143, "C55": 64, "C66": 80}, "band_gap_eV": {"HSE06": 6.59, "DD-r²SCAN": 8.2, "r²SCAN": 5.63}, "gap_under_pressure_meV_per_GPa": {"HSE06": 57.8, "DD-r²SCAN": 63.2, "r²SCAN": 66.4}, "dipole_to_add_per_unit_charge_for_the_conduction_band_in_HSE06_eV": [11.1, 5.8, 9.1, 0.0, 0.0, 0.0]}, "states": [{"charge": 0, "net_spin_μB": 4, "structure_in_HSE06": {"point_group_within_0.04_Å": "1", "in_words": "One Fe has 1 O at 1.76 Å and 3 N at 1.81 to 1.88 Å, and lies on a site of Si, which in the perfect crystal has 4 neighbours at a mean 1.70 Å. The host's other largest moves are O by 0.32 Å. The largest moments, in μB, are 3.46 on Fe, 0.17 on N and 0.14 on O.", "nearest_atoms_Å": ["Fe 0.00 0.00 0.00", "O 1.64 0.40 -0.52", "N -0.52 -0.20 1.73", "N -0.40 -1.63 -0.77", "N -1.10 1.30 -0.80"]}, "Bader_charges_and_volumes_in_HSE06": "Fe +1.76 e and 8.9 Å³; the perfect host's N -2.39 e and 17.4 Å³; the perfect host's O -1.69 e and 17.7 Å³; the perfect host's Si +3.24 e and 3.0 Å³", "elastic_dipole_eV": {"HSE06": [6.6, 4.8, 2.1, -1.9, -2.2, -0.6], "DD-r²SCAN": [10.2, 6.1, 8.5, -1.4, -0.5, 1.4], "r²SCAN": [5.3, 4.5, 2.6, -1.5, -2.4, -0.7]}, "relaxation_volume_Å3": {"HSE06": 4.9, "DD-r²SCAN": 8.6, "r²SCAN": 4.9}, "slopes_of_the_formation_energy": {"meV_per_%_of_biaxial_strain": {"(0 0 1)": {"HSE06": -108, "DD-r²SCAN": -140, "r²SCAN": -91}}, "meV_per_%_of_strain_under_uniaxial_stress": {"[1 0 0]": {"HSE06": -47, "DD-r²SCAN": -71, "r²SCAN": -36}}}}, {"charge": -1, "net_spin_μB": 5, "structure_in_HSE06": {"point_group_within_0.04_Å": "1", "in_words": "One Fe has 1 O at 1.82 Å and 3 N at 1.89 to 1.91 Å, and lies on a site of Si, which in the perfect crystal has 4 neighbours at a mean 1.70 Å. The host's other largest moves are O by 0.33 Å. The largest moments, in μB, are 4.08 on Fe, 0.18 on O, 0.16 on N and 0.16 on N.", "nearest_atoms_Å": ["Fe 0.00 0.00 0.00", "O 1.72 0.46 -0.39", "N -0.42 -0.21 1.83", "N -1.16 1.27 -0.82", "N -0.41 -1.69 -0.80"]}, "Bader_charges_and_volumes_in_HSE06": "Fe +1.75 e and 9.2 Å³", "elastic_dipole_eV": {"HSE06": [13.5, 7.8, 10.7, -1.4, -0.8, -0.1], "DD-r²SCAN": [14.2, 7.9, 11.0, -1.4, -0.9, -0.2], "r²SCAN": [12.9, 7.4, 10.6, -1.3, -0.8, -0.1]}, "relaxation_volume_Å3": {"HSE06": 11.4, "DD-r²SCAN": 11.5, "r²SCAN": 11.8}, "relaxation_volume_with_the_Fermi_level_at_the_conduction_band_Å3": {"HSE06": 2.1, "DD-r²SCAN": 1.4, "r²SCAN": 1.2}, "slopes_of_the_formation_energy": {"meV_per_%_of_biaxial_strain": {"(0 0 1)": {"HSE06": -182, "DD-r²SCAN": -192, "r²SCAN": -177}}, "meV_per_%_of_strain_under_uniaxial_stress": {"[1 0 0]": {"HSE06": -95, "DD-r²SCAN": -102, "r²SCAN": -93}}}}, {"charge": -2, "net_spin_μB": 4, "structure_in_HSE06": {"point_group_within_0.04_Å": "1", "in_words": "One Fe has 1 O at 1.88 Å and 3 N at 1.99 Å, and lies 0.16 Å from a site of Si, which in the perfect crystal has 4 neighbours at a mean 1.70 Å. The host's other largest moves are O by 0.51 Å, N by 0.32 Å and N by 0.31 Å. The largest moments, in μB, are 3.54 on Fe and 0.10 on O.", "nearest_atoms_Å": ["Fe 0.00 0.00 0.00", "O 1.74 0.59 -0.38", "N -1.33 1.24 -0.80", "N -0.43 -0.24 1.92", "N -0.49 -1.76 -0.77", "N 4.25 1.11 -0.71"]}, "Bader_charges_and_volumes_in_HSE06": "Fe +1.34 e and 10.8 Å³", "elastic_dipole_eV": {"HSE06": [19.4, 9.6, 14.5, -1.9, -0.7, 0.6], "DD-r²SCAN": [20.7, 9.8, 14.9, -2.0, -0.8, 0.6], "r²SCAN": [18.6, 9.5, 14.6, -1.8, -0.6, 0.7]}, "relaxation_volume_Å3": {"HSE06": 15.4, "DD-r²SCAN": 15.6, "r²SCAN": 16.2}, "relaxation_volume_with_the_Fermi_level_at_the_conduction_band_Å3": {"HSE06": -3.2, "DD-r²SCAN": -4.7, "r²SCAN": -5.1}, "slopes_of_the_formation_energy": {"meV_per_%_of_biaxial_strain": {"(0 0 1)": {"HSE06": -248, "DD-r²SCAN": -266, "r²SCAN": -246}}, "meV_per_%_of_strain_under_uniaxial_stress": {"[1 0 0]": {"HSE06": -142, "DD-r²SCAN": -156, "r²SCAN": -139}}}}], "levels": [{"transition": "(0/-1)", "above_the_valence_band_eV": {"HSE06": 1.09, "DD-r²SCAN": 1.78, "r²SCAN": 1.05}, "growth_of_its_distance_from_the_valence_band_meV_per_GPa": {"HSE06": 41, "DD-r²SCAN": 18, "r²SCAN": 43}, "growth_of_its_distance_from_the_conduction_band_meV_per_GPa": {"HSE06": 17, "DD-r²SCAN": 45, "r²SCAN": 23}}, {"transition": "(-1/-2)", "above_the_valence_band_eV": {"HSE06": 4.64, "DD-r²SCAN": 5.7, "r²SCAN": 4.27}, "growth_of_its_distance_from_the_valence_band_meV_per_GPa": {"HSE06": 25, "DD-r²SCAN": 26, "r²SCAN": 27}, "growth_of_its_distance_from_the_conduction_band_meV_per_GPa": {"HSE06": 33, "DD-r²SCAN": 38, "r²SCAN": 39}}], "agreement_of_the_methods": "Each of the defect's volumes and slopes has 3 methods. Of the 15 that aren't close to zero, they agree on every sign, and their range is a median 15% of the largest size. They agree on the order of the charges' volumes.", "series_in_HSE06": {"hydrostatic_pressure": {"volume_change_%": [-1.5, 0.0, 1.5], "pressure_GPa": [2.08, 0.0, -2.21], "band_gap_eV": [6.716, 6.587, 6.467], "charge_0": {"change_in_formation_energy_meV": [60, 0, -72], "mean_distance_from_Fe_to_its_1_nearest_O_Å": [1.763, 1.765, 1.768]}, "charge_-1": {"change_in_formation_energy_meV": [149, 0, -157], "mean_distance_from_Fe_to_its_1_nearest_O_Å": [1.82, 1.821, 1.822]}, "charge_-2": {"change_in_formation_energy_meV": [203, 0, -209], "mean_distance_from_Fe_to_its_1_nearest_O_Å": [1.876, 1.877, 1.877]}, "(0/-1)_above_the_valence_band_eV": [1.177, 1.087, 1.002], "(-1/-2)_above_the_valence_band_eV": [4.696, 4.643, 4.59]}, "biaxial_strain_on_(0 0 1)": {"strain_%": [-2.0, -1.0, 0.0, 1.0, 2.0], "stress_GPa": [-6.86, -3.59, 0.0, 3.87, 7.85], "volume_change_per_unit_strain": 1.71, "band_gap_eV": [6.892, 6.735, 6.587, 6.447, 6.306], "rise_of_the_valence_top_beyond_its_mean_slope_meV": [-27, -7, 0, -6, -22], "charge_0": {"change_in_formation_energy_meV": [150, 90, 0, -127, -292], "mean_distance_from_Fe_to_its_1_nearest_O_Å": [1.749, 1.756, 1.765, 1.776, 1.787]}, "charge_-1": {"change_in_formation_energy_meV": [330, 173, 0, -192, -403], "mean_distance_from_Fe_to_its_1_nearest_O_Å": [1.817, 1.819, 1.821, 1.825, 1.83]}, "charge_-2": {"change_in_formation_energy_meV": [473, 241, 0, -258, -541], "mean_distance_from_Fe_to_its_1_nearest_O_Å": [1.878, 1.877, 1.877, 1.878, 1.879]}, "(0/-1)_above_the_valence_band_eV": [1.267, 1.17, 1.087, 1.022, 0.976], "(-1/-2)_above_the_valence_band_eV": [4.785, 4.711, 4.643, 4.576, 4.504]}, "uniaxial_stress_along_[1 0 0]": {"strain_%": [-1.0, 0.0, 1.0], "stress_GPa": [-2.97, 0.0, 3.0], "volume_change_per_unit_strain": 0.53, "band_gap_eV": [6.659, 6.587, 6.501], "charge_0": {"change_in_formation_energy_meV": [39, 0, -55], "mean_distance_from_Fe_to_its_1_nearest_O_Å": [1.757, 1.765, 1.773]}, "charge_-1": {"change_in_formation_energy_meV": [89, 0, -100], "mean_distance_from_Fe_to_its_1_nearest_O_Å": [1.818, 1.821, 1.825]}, "charge_-2": {"change_in_formation_energy_meV": [133, 0, -150], "mean_distance_from_Fe_to_its_1_nearest_O_Å": [1.876, 1.877, 1.878]}, "(0/-1)_above_the_valence_band_eV": [1.137, 1.087, 1.042], "(-1/-2)_above_the_valence_band_eV": [4.687, 4.643, 4.592]}}, "run_times": ["HSE06 relaxation and search for lower states of the perfect supercell, in the DFT code (160 atoms): 24 s on one H200.", "HSE06 relaxation and search for lower states, in the DFT code, 3 runs (160 atoms): 26 to 57 s each on one H100.", "HSE06 relaxations and searches for lower states under strain of the perfect supercell, in the DFT code, 3 runs (160 atoms): 44 to 80 s each on one H200.", "HSE06 relaxations and searches for lower states under strain, in the DFT code, 3 runs (160 atoms): 153 to 305 s each on one H100.", "DD-r²SCAN relaxation and search for lower states of the perfect supercell, in the DFT code (160 atoms): 47 s on one H200.", "DD-r²SCAN relaxation and search for lower states, in the DFT code, 3 runs (160 atoms): 40 to 89 s each on one H100.", "r²SCAN relaxation and search for lower states of the perfect supercell, in the DFT code (160 atoms): 101 s on 8 vCPUs (AMD EPYC).", "r²SCAN relaxation and search for lower states, in the DFT code, 3 runs (160 atoms): 511 to 902 s each on 8 vCPUs (Intel Xeon)."]}